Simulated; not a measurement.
{"formula": "BaAc2MnS5", "space_group": "I4/mcm", "property": "orbital make-up of the electronic states", "method": {"name": "r²SCAN+rVV10, with Löwdin's projections of the states", "program": "our DFT code", "known_error": "In our tests on 61 crystals, our DFT code and VASP agreed within 0.05 eV on a centre and 1 point on a share nine times in ten, but another choice of orbitals often changes a share by 10 to 60% of itself, and typically moves a centre by 0.1 eV, or by 0.3 for an early metal's d and 0.7 for a metal's p."}, "notes": ["Our DFT code projects the states on free atoms' orbitals, made orthogonal by Löwdin's method, and our own script averages over energy, so counts and shares are approximate.", "A shell's centre is the mean energy of the middle 80% of its filled states, over all its element's atoms, and its marks are the means around their 10% and 90% points. Its count includes its share of the bonds, so a formally empty shell has one too.", "Energies are from the valence-band top, and states are counted down to −12 eV, or −17 for Ba 5p, Ac 6d and S 3p. A shell may have gaps between its marks, so its centre is a mean and needn't be a level. Weight in a distant band can pull a mark far out, and the centre too.", "The shares of the highest filled and the lowest empty state are means over any states that are degenerate with them. Those within 0.3 eV can differ, since a flatter band nearby can outweigh that state.", "The rest of the states lies in shells that aren't named, such as most elements' outer s, or in no orbital, as between the atoms. Most metals' empty p shells aren't projected on, so their neighbours' counts and shares take in part of that weight.", "The empty d shell of Ba is projected on for the shares, and not for the counts.", "The d shells of Ba and Ac are wide enough to take in part of the neighbours' states, so their weight in the filled states can be too high.", "The f shell of Ac is empty in the free atom, so its count is mixed in from other states, and its weight in the filled states depends much on the projection.", "r²SCAN puts the empty f levels of Ac too low, so their share of the lowest empty states can be too high.", "These states are calculated without spin–orbit coupling, which would split Ba 5p.", "The remaining notes are on the crystal's structure and ground state.", "Without a U, the gap in r²SCAN+rVV10 of a compound with moments on an open d shell can be several times too narrow.", "r²SCAN+rVV10 can choose the wrong magnetic order, or give one to a crystal that really has none."], "values": {"filled_shells": {"Ba 5p": {"electrons_per_atom": 6.0, "centre_eV": -12.82, "lower_mark_eV": -13.0, "upper_mark_eV": -12.0}, "Mn 3d": {"electrons_per_atom": 5.4, "centre_eV": -2.43, "lower_mark_eV": -3.9, "upper_mark_eV": -0.4}, "Ac 6d": {"electrons_per_atom": 1.9, "centre_eV": null, "lower_mark_eV": null, "upper_mark_eV": -1.3}, "Ac 5f": {"electrons_per_atom": 0.5, "centre_eV": -2.86, "lower_mark_eV": -10.5, "upper_mark_eV": -0.8}, "S 3p": {"electrons_per_atom": 4.9, "centre_eV": -2.3, "lower_mark_eV": -3.9, "upper_mark_eV": -0.8}}, "shares_within_0.3_eV_of_the_valence_band_top_percent": {"S 3p": 56, "Mn 3d": 31, "Ac 6d": 4, "Ac 5f": 2, "Ba 5d": 2, "the rest": 4}, "shares_within_0.3_eV_of_the_conduction_band_bottom_percent": {"Ac 6d": 47, "Mn 3d": 27, "Ba 5d": 6, "S 3p": 6, "Ac 5f": 4, "the rest": 9}, "shares_of_the_highest_filled_state_percent": {"S 3p": 62, "Mn 3d": 26, "Ac 6d": 5, "Ba 5d": 2, "Ac 5f": 2, "the rest": 3}, "shares_of_the_lowest_empty_state_percent": {"Ac 6d": 67, "Mn 3d": 10, "Ba 5d": 9, "Ac 5f": 5, "S 3p": 1, "the rest": 9}}, "structure": {"cell": {"a": 8.201, "c": 13.841}, "sites": [["Ba", "4a", 0, 0, 0.25], ["Mn", "4b", 0, 0.5, 0.25], ["Ac", "8h", 0.1616, 0.6616, 0], ["S", "4c", 0, 0, 0], ["S", "16l", 0.1515, 0.6515, 0.3612]], "relaxed_in": "r²SCAN+rVV10", "starting_structure": "a guess, made by putting other elements into another crystal's structure, and relaxing or resizing it with learned potentials"}, "ground_state": {"method": "r²SCAN+rVV10", "program": "our DFT code", "energy_above_hull_meV_per_atom": 0, "magnetic_order": "antiferromagnetic"}, "notes_on_the_results": {"notes": ["Part of Ac 6d lies far down, among the s bands, which pull its lower mark down to −12.5 eV, and can pull its centre too, which comes out at −4.42 eV, so neither is given as a value.", "The highest energy at which Ba 5p holds most of the states is −12.68 eV, with no empty range between that and the next filled states."]}, "run_times": {"this_property": ["Our DFT code, r²SCAN+rVV10 single point with density of states, 2 runs (18 atoms, 4×4×4 k-mesh, 8×8×8 k-mesh for the density of states, spin-polarised): 3.5 min each on 16 vCPUs (Intel Xeon).", "Of these, the runs added for the analysis of the shells (methods run: r²SCAN+rVV10) used 57 vCPU-minutes.", "Of these, the runs added for the analysis of the band edges (methods run: r²SCAN+rVV10) used 57 vCPU-minutes.", "A calculation may also rest on runs that weren't added for it."]}}